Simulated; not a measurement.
{"formula": "Y3MnInS7", "space_group": "P6_3", "property": "effective masses", "method": {"name": "r²SCAN without spin–orbit coupling or phonons, as the bare bands' conductivity masses, averaged over each edge's carriers at 300 K", "program": "The DFT code and BoltzTraP2 26.3.1", "known_error": "We have no test on magnets or on bands as narrow as its holes', whose masses depend strongly on the functional, and whose real carriers often hop as small polarons."}, "notes": ["A carrier's mass is the harmonic mean over directions.", "The distance to the next band is the least at one k-point, among the states within 0.1 eV of the edge.", "Spin–orbit coupling on its heavy atoms can change the masses markedly.", "The moments are held in their order, which a real crystal may have lost at 300 K. Another order, even of nearly the same energy, can halve or double a heavy mass.", "Coordinates of k are in the reciprocal axes of the conventional cell.", "The remaining notes are on the crystal's structure and ground state.", "r²SCAN can choose the wrong magnetic order, or give one to a crystal that really has none."], "caution": "The crystal's structure or ground state is in some doubt; see the notes after the results.", "structure": {"cell": {"a": 9.745, "c": 6.328}, "sites": [["Y", "6c", 0.1522, 0.3783, 0], ["Mn", "2a", 0, 0, 0.3263], ["In", "2b", "1/3", "2/3", 0.4346], ["S", "2b", "1/3", "2/3", 0.8136], ["S", "6c", 0.0796, 0.5683, 0.25], ["S", "6c", 0.1078, 0.2408, 0.5964]], "relaxed_in": "r²SCAN", "starting_structure": "a guess, made by putting other elements into a known structure and scaling its cell"}, "values": {"electron_mass_mₑ": 2.3, "electron_masses_by_direction_mₑ": {"in the ab plane": 4.5, "along c": 1.1}, "electron_density_of_states_mass_mₑ": 3.4, "effective_density_of_conduction_states_at_300_K_per_cm3": 1.6e+20, "conduction_bottom_at": "near k = (0.33, 0.33, 0.42)", "distance_to_the_next_conduction_band_of_its_spin_eV": 0.0, "hole_mass_mₑ": 3.2, "hole_masses_by_direction_mₑ": {"in the ab plane": 3.7, "along c": 2.5}, "hole_density_of_states_mass_mₑ": 4.7, "effective_density_of_valence_states_at_300_K_per_cm3": 2.6e+20, "valence_top_at": "near k = (0, 0, 0.45)", "distance_to_the_next_valence_band_of_its_spin_eV": 0.0}, "ground_state": {"method": "r²SCAN", "program": "dft", "energy_above_hull_meV_per_atom": 49, "magnetic_order": "antiferromagnetic"}, "notes_on_the_results": {"notes": ["The conduction band comes within 0.02 eV of its bottom at a point near k = (0.31, 0.34, 0.42) too.", "The remaining notes are on the crystal's structure and ground state.", "Without a U, the gap in r²SCAN of a compound with moments on an open d shell can be several times too narrow."]}, "run_times": {"this_property": ["r²SCAN single point with band energies, 6 runs (24 atoms, 96 k-points, spin-polarised): from 19 s (bands at 2 k-points) to 3.5 min (bands at 320 k-points) on 16 vCPUs (AMD EPYC), summing to 11 min.", "BoltzTraP2, band interpolation and Boltzmann transport (24 atoms, 10 bands, 485 irreducible k-points): 4 s on 4 vCPUs (AMD EPYC).", "Together these used 2.9 vCPU-hours."]}}